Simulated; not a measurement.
{"material": "F-43m AlSb(110) on Fm-3m CaF₂(110)", "family": "junctions of semiconductors and insulators", "design": {"substrate": "CaF2", "film": "AlSb", "fit": 1}, "method": "One abrupt interface between two stoichiometric slabs in vacuum, at 0 K, with the film strained to the substrate. Indices are on the axes of each space group's standard setting. Each crystal was relaxed beforehand in r²SCAN+rVV10 in VASP. The learned potential PET-MAD ranked its faces and endings, and with D3 chose the arrangement, and but for magnetic metals and some other magnets set the film's thinning and inner displacements and each slab's far face, which DFT holds as they are. r²SCAN+rVV10 in our DFT code (PAW, 480 eV, dipole correction) relaxed up to 6 Å on each side of the interface, and the same atoms of each slab alone, for up to three pairs of endings. The values are those of the pair with the highest work of separation less the cost of its two cuts, which is the potential's less what the bare slabs gain in DFT. Band edges are those of the unstrained bulk crystals in HSE06, plus any spin–orbit shift from r²SCAN in VASP, lined up by the atoms' potentials in each slab's middle, and followed to the interface along any field there.", "check_against_measurements": {"summary": "The valence offsets were compared with published measurements on 103 pairs, whatever face was measured, and the conduction offsets on 40, many of them derived from measured gaps. They were 0.91 and 0.93 eV off (root mean square). Half of the valence offsets were within 0.38 eV, but 19 missed by over 1 eV, and the worst by 3.9 eV. Sorted afterwards, those with a face that is said to be made neutral by a partly filled plane, or with a warning of a field, did no better than predicting no change, and those with a gap of over 6 eV were about 1.2 eV off. The work and the dipole are unchecked. About a fifth of the library was added after this comparison: most of its magnets, ordered alloys and semimetals, every crystal of over 24 atoms, and those with Pr, Nd or a noble gas.", "properties": {"valence offset": {"bar": "missed, with a mean error in a change of 0.92 eV, against a bar of 0.35 and 1.76 for predicting no change", "least_change_taken_as_resolved": "0.95 eV"}, "conduction offset": {"bar": "missed, with a mean error in a change of 0.70 eV, against a bar of 0.35 and 1.42 for predicting no change", "least_change_taken_as_resolved": "0.95 eV"}}}, "known_limit": "Our DFT code often warns that a k-mesh, which is shifted off Γ, lacks the crystal's symmetry. For 107 bulk crystals with that warning, the HSE06 gaps were within 0.1 eV of VASP's. Its effect on the slabs is untested.", "warnings": ["Nothing tests how far the two crystals would react in time, or whether this interface could be grown. Other faces, endings or oxygen contents can give very different values."], "caution": "Some of these results are doubtful; see the notes after them.", "substrate": {"formula": "CaF2", "space_group": "Fm-3m", "lattice_lengths_A": [5.427, 5.427, 5.427], "face": "(110)", "cells_in_the_ending": 1, "outer_planes_before_relaxing": "CaF₂, CaF₂ at 1.9 Å", "on_the_relaxed_bare_face": "each element's outermost atom lies at a depth of 0.0 Å for F and 0.2 Å for Ca", "hse06_gap_eV": 9.49, "r2scan_rvv10_gap_without_spin_orbit_coupling_eV": 7.94, "spin_orbit_coupling_included": false, "bare_ionisation_energy_eV": 8.78, "bare_electron_affinity_eV": -0.71}, "film": {"formula": "AlSb", "space_group": "F-43m", "lattice_lengths_A": [6.165, 6.165, 6.165], "face": "(110)", "cells_in_the_ending": 1, "outer_planes_before_relaxing": "AlSb, AlSb at 2.2 Å", "on_the_relaxed_bare_face": "each element's outermost atom lies at a depth of 0.0 Å for Sb and 0.8 Å for Al", "note": "The lattice lengths are the unstrained crystal's, and the bare levels the strained film's.", "hse06_gap_eV": 1.55, "r2scan_rvv10_gap_without_spin_orbit_coupling_eV": 1.45, "spin_orbit_coupling_included": true, "bare_ionisation_energy_eV": 5.13, "bare_electron_affinity_eV": 3.58}, "fit": "3 cells of AlSb(110) on 4 of CaF₂(110), with [1-1-2] along [1-10], in 83.3 Å² and 186 atoms; the film is strained by +1.6% and +1.6% in the plane and −0.9% along its normal", "values": {"valence_offset_eV": 5.62, "conduction_offset_eV": -2.31, "work_of_separation_J_per_m2": 0.57, "shortest_distance_across_A": 1.76, "interface_dipole_eV": 1.98, "alignment": "straddling (type I), with the lower conduction edge in AlSb and the higher valence edge in AlSb"}, "standard_errors": {}, "definitions": {"valence_offset_eV": "The film's valence edge less the substrate's.", "conduction_offset_eV": "The film's conduction edge less the substrate's.", "work_of_separation_J_per_m2": "The energy to part the interface into two relaxed slabs, with the film still strained.", "shortest_distance_across_A": "The shortest distance between an atom of the substrate and one of the film.", "interface_dipole_eV": "How far joining raises the film's levels against the substrate's, from where a common vacuum level puts them."}, "search": ["the learned potential PET-MAD, with D3's dispersion, relaxed 32 placings, and has a work of separation of 0.69 J/m² for this one", "CaF₂ ends, before relaxing and in one cell of its face, in CaF₂, CaF₂ at 1.9 Å", "AlSb ends, before relaxing and in one cell of its face, in AlSb, AlSb at 2.2 Å"], "other_endings": [], "bonding": "shortest distance across 1.76 Å (Al–F, the film's atom first); contacts within 1.17 times their covalent radii and 0.7 Å of both atoms' shortest: Al–F 2.4 per nm² at 1.76–1.80 Å, Sb–Ca 3.6 per nm² at 3.23–3.53 Å", "structure": {"cell_A": [[7.675, 0.0, 0.0], [0.0, 10.854, 0.0], [0.0, 0.0, 56.0]], "symbols": "Ca F F Ca F F Ca F F Ca F F Ca F F Ca F F Ca F F Ca F F Ca F F Ca F F Ca F F Ca F F Ca F F Ca F F Ca F F Ca F F Ca F F Ca F F Ca F F Ca F F Ca F F Ca F F Ca F F Ca F F Ca F F Ca F F Ca F F Ca F F Ca F F Ca F F Ca F F Ca F F Ca F F Ca F F Ca F F Ca F F Ca F F Ca F F Ca F F Ca F F Al Sb Al Sb Al Sb Al Sb Al Sb Al Sb Al Sb Al Sb Al Sb Al Sb Al Sb Al Sb Al Sb Al Sb Al Sb Al Sb Al Sb Al Sb Al Sb Al Sb Al Sb Al Sb Al Sb Al Sb Al Sb Al Sb Al Sb Al Sb Al Sb Al Sb Al Sb Al Sb Al Sb", "substrate_atoms": 120, "positions_from_the_learned_potential_A": [[1.92, 2.71, 7.23], [0.0, 4.0, 7.05], [0.0, 1.43, 7.04], [0.0, 10.85, 8.9], [1.92, 1.35, 9.0], [1.92, 4.08, 9.01], [1.92, 2.71, 10.92], [0.0, 4.07, 10.89], [0.0, 1.35, 10.89], [0.0, 0.0, 12.82], [1.92, 1.36, 12.82], [1.92, 4.07, 12.82], [1.92, 2.71, 14.74], [0.0, 4.07, 14.74], [0.0, 1.36, 14.74], [0.0, 0.0, 16.66], [1.92, 1.36, 16.66], [1.92, 4.07, 16.66], [1.92, 2.71, 18.57], [0.0, 4.07, 18.57], [0.0, 1.36, 18.57], [7.67, 10.85, 20.41], [1.93, 1.29, 20.44], [1.91, 4.06, 20.49], [1.94, 2.56, 22.28], [0.31, 4.06, 22.69], [7.63, 1.37, 22.32], [0.02, 0.01, 24.15], [1.88, 1.41, 24.2], [2.03, 4.21, 25.7], [1.92, 8.14, 7.23], [0.0, 9.43, 7.05], [0.0, 6.85, 7.04], [0.0, 5.43, 8.9], [1.92, 6.78, 9.0], [1.92, 9.5, 9.01], [1.92, 8.14, 10.92], [0.0, 9.5, 10.89], [0.0, 6.78, 10.89], [0.0, 5.43, 12.82], [1.92, 6.78, 12.82], [1.92, 9.5, 12.82], [1.92, 8.14, 14.74], [0.0, 9.5, 14.74], [0.0, 6.78, 14.74], [0.0, 5.43, 16.66], [1.92, 6.78, 16.66], [1.92, 9.5, 16.66], [1.92, 8.14, 18.57], [0.0, 9.5, 18.57], [0.0, 6.78, 18.57], [0.0, 5.44, 20.53], [1.91, 6.75, 20.63], [1.93, 9.46, 20.5], [1.92, 8.15, 22.49], [0.02, 9.5, 22.33], [7.49, 6.79, 22.63], [0.09, 5.41, 24.46], [1.91, 6.54, 24.17], [1.92, 9.58, 24.24], [5.76, 2.71, 7.23], [3.84, 4.0, 7.05], [3.84, 1.43, 7.04], [3.84, 10.85, 8.9], [5.76, 1.35, 9.0], [5.76, 4.08, 9.01], [5.76, 2.71, 10.92], [3.84, 4.07, 10.89], [3.84, 1.35, 10.89], [3.84, 0.0, 12.82], [5.76, 1.36, 12.82], [5.76, 4.07, 12.82], [5.76, 2.71, 14.74], [3.84, 4.07, 14.74], [3.84, 1.36, 14.74], [3.84, 0.0, 16.66], [5.76, 1.36, 16.66], [5.76, 4.07, 16.66], [5.76, 2.71, 18.57], [3.84, 4.07, 18.57], [3.84, 1.36, 18.57], [3.85, 10.85, 20.43], [5.75, 1.4, 20.5], [5.77, 4.11, 20.66], [5.76, 2.76, 22.52], [3.59, 4.06, 22.62], [3.9, 1.36, 22.36], [3.86, 10.85, 24.22], [5.8, 1.38, 24.36], [5.78, 4.75, 23.82], [5.76, 8.14, 7.23], [3.84, 9.43, 7.05], [3.84, 6.85, 7.04], [3.84, 5.43, 8.9], [5.76, 6.78, 9.0], [5.76, 9.5, 9.01], [5.76, 8.14, 10.92], [3.84, 9.5, 10.89], [3.84, 6.78, 10.89], [3.84, 5.43, 12.82], [5.76, 6.78, 12.82], [5.76, 9.5, 12.82], [5.76, 8.14, 14.74], [3.84, 9.5, 14.74], [3.84, 6.78, 14.74], [3.84, 5.43, 16.66], [5.76, 6.78, 16.66], [5.76, 9.5, 16.66], [5.76, 8.14, 18.57], [3.84, 9.5, 18.57], [3.84, 6.78, 18.57], [3.84, 5.44, 20.52], [5.77, 6.8, 20.5], [5.76, 9.53, 20.46], [5.76, 8.25, 22.34], [3.83, 9.51, 22.35], [4.0, 6.8, 22.54], [3.79, 5.48, 24.37], [4.39, 7.27, 25.75], [5.79, 9.53, 24.26], [0.35, 10.48, 48.18], [2.65, 0.71, 48.96], [3.79, 10.77, 46.67], [3.77, 8.07, 46.56], [7.67, 10.75, 44.42], [2.54, 0.8, 44.45], [3.82, 10.75, 42.27], [3.8, 8.05, 42.27], [7.66, 10.75, 40.12], [2.52, 0.81, 40.12], [3.82, 10.75, 37.96], [3.8, 8.05, 37.96], [7.66, 10.75, 35.8], [2.52, 0.81, 35.8], [3.82, 10.75, 33.64], [3.8, 8.05, 33.64], [7.66, 10.72, 31.51], [2.51, 0.83, 31.51], [3.77, 10.74, 29.33], [3.74, 8.05, 29.32], [0.35, 10.44, 27.79], [2.6, 0.78, 27.13], [2.91, 3.24, 48.18], [5.21, 4.33, 48.96], [6.35, 3.53, 46.67], [6.33, 0.83, 46.56], [2.55, 3.51, 44.42], [5.1, 4.42, 44.45], [6.38, 3.52, 42.27], [6.36, 0.81, 42.27], [2.54, 3.52, 40.12], [5.08, 4.43, 40.12], [6.38, 3.52, 37.96], [6.36, 0.81, 37.96], [2.54, 3.52, 35.8], [5.08, 4.43, 35.8], [6.38, 3.52, 33.64], [6.36, 0.81, 33.64], [2.54, 3.53, 31.45], [5.1, 4.43, 31.49], [6.4, 3.53, 29.31], [6.31, 0.82, 29.39], [2.7, 3.49, 27.21], [5.26, 4.32, 27.11], [5.47, 6.86, 48.18], [0.09, 7.95, 48.96], [1.23, 7.15, 46.67], [1.21, 4.45, 46.56], [5.11, 7.13, 44.42], [7.66, 8.04, 44.45], [1.26, 7.13, 42.27], [1.24, 4.43, 42.27], [5.1, 7.13, 40.12], [7.64, 8.05, 40.12], [1.26, 7.13, 37.96], [1.24, 4.43, 37.96], [5.1, 7.13, 35.8], [7.64, 8.05, 35.8], [1.26, 7.13, 33.64], [1.24, 4.43, 33.64], [5.08, 7.14, 31.45], [7.64, 8.03, 31.47], [1.19, 7.15, 29.23], [1.26, 4.45, 29.29], [5.16, 7.0, 27.3], [7.66, 7.96, 26.99]], "relaxed_positions_A": [[1.92, 2.71, 7.23], [0.0, 4.0, 7.05], [0.0, 1.43, 7.04], [0.0, 10.85, 8.9], [1.92, 1.35, 9.0], [1.92, 4.08, 9.01], [1.92, 2.71, 10.92], [0.0, 4.07, 10.89], [0.0, 1.35, 10.89], [0.0, 0.0, 12.82], [1.92, 1.36, 12.82], [1.92, 4.07, 12.82], [1.92, 2.71, 14.74], [0.0, 4.07, 14.74], [0.0, 1.36, 14.74], [0.0, 0.0, 16.66], [1.92, 1.36, 16.66], [1.92, 4.07, 16.66], [1.92, 2.71, 18.57], [0.0, 4.07, 18.57], [0.0, 1.36, 18.57], [7.67, 10.85, 20.44], [1.93, 1.31, 20.42], [1.91, 4.06, 20.45], [1.93, 2.58, 22.27], [0.29, 4.06, 22.63], [7.62, 1.37, 22.29], [0.02, 0.01, 24.16], [1.87, 1.4, 24.11], [2.0, 4.19, 25.62], [1.92, 8.14, 7.23], [0.0, 9.43, 7.05], [0.0, 6.85, 7.04], [0.0, 5.43, 8.9], [1.92, 6.78, 9.0], [1.92, 9.5, 9.01], [1.92, 8.14, 10.92], [0.0, 9.5, 10.89], [0.0, 6.78, 10.89], [0.0, 5.43, 12.82], [1.92, 6.78, 12.82], [1.92, 9.5, 12.82], [1.92, 8.14, 14.74], [0.0, 9.5, 14.74], [0.0, 6.78, 14.74], [0.0, 5.43, 16.66], [1.92, 6.78, 16.66], [1.92, 9.5, 16.66], [1.92, 8.14, 18.57], [0.0, 9.5, 18.57], [0.0, 6.78, 18.57], [-0.0, 5.44, 20.58], [1.91, 6.76, 20.58], [1.92, 9.47, 20.47], [1.92, 8.14, 22.48], [0.01, 9.5, 22.31], [7.5, 6.8, 22.57], [0.07, 5.39, 24.47], [1.9, 6.46, 24.04], [1.93, 9.6, 24.18], [5.76, 2.71, 7.23], [3.84, 4.0, 7.05], [3.84, 1.43, 7.04], [3.84, 10.85, 8.9], [5.76, 1.35, 9.0], [5.76, 4.08, 9.01], [5.76, 2.71, 10.92], [3.84, 4.07, 10.89], [3.84, 1.35, 10.89], [3.84, 0.0, 12.82], [5.76, 1.36, 12.82], [5.76, 4.07, 12.82], [5.76, 2.71, 14.74], [3.84, 4.07, 14.74], [3.84, 1.36, 14.74], [3.84, 0.0, 16.66], [5.76, 1.36, 16.66], [5.76, 4.07, 16.66], [5.76, 2.71, 18.57], [3.84, 4.07, 18.57], [3.84, 1.36, 18.57], [3.85, 10.85, 20.45], [5.75, 1.39, 20.46], [5.77, 4.09, 20.6], [5.76, 2.77, 22.51], [3.61, 4.05, 22.56], [3.9, 1.37, 22.33], [3.85, 10.87, 24.21], [5.8, 1.38, 24.29], [5.79, 4.81, 23.69], [5.76, 8.14, 7.23], [3.84, 9.43, 7.05], [3.84, 6.85, 7.04], [3.84, 5.43, 8.9], [5.76, 6.78, 9.0], [5.76, 9.5, 9.01], [5.76, 8.14, 10.92], [3.84, 9.5, 10.89], [3.84, 6.78, 10.89], [3.84, 5.43, 12.82], [5.76, 6.78, 12.82], [5.76, 9.5, 12.82], [5.76, 8.14, 14.74], [3.84, 9.5, 14.74], [3.84, 6.78, 14.74], [3.84, 5.43, 16.66], [5.76, 6.78, 16.66], [5.76, 9.5, 16.66], [5.76, 8.14, 18.57], [3.84, 9.5, 18.57], [3.84, 6.78, 18.57], [3.84, 5.44, 20.55], [5.76, 6.8, 20.47], [5.76, 9.51, 20.45], [5.75, 8.25, 22.36], [3.83, 9.5, 22.32], [3.98, 6.81, 22.49], [3.79, 5.46, 24.36], [4.42, 7.28, 25.63], [5.77, 9.57, 24.19], [0.32, 10.47, 48.11], [2.62, 0.71, 48.89], [3.76, 10.77, 46.6], [3.74, 8.07, 46.49], [7.64, 10.74, 44.35], [2.51, 0.8, 44.37], [3.79, 10.75, 42.2], [3.77, 8.05, 42.2], [7.63, 10.75, 40.04], [2.49, 0.81, 40.04], [3.79, 10.75, 37.88], [3.77, 8.05, 37.88], [7.63, 10.75, 35.72], [2.49, 0.81, 35.72], [3.79, 10.75, 33.57], [3.77, 8.05, 33.57], [7.64, 10.73, 31.44], [2.49, 0.83, 31.43], [3.76, 10.73, 29.29], [3.73, 8.04, 29.23], [0.32, 10.46, 27.72], [2.59, 0.79, 27.08], [2.88, 3.24, 48.11], [5.18, 4.33, 48.89], [6.32, 3.53, 46.6], [6.3, 0.83, 46.49], [2.52, 3.51, 44.35], [5.07, 4.42, 44.37], [6.35, 3.51, 42.2], [6.33, 0.81, 42.2], [2.51, 3.51, 40.04], [5.05, 4.43, 40.04], [6.35, 3.51, 37.88], [6.33, 0.81, 37.88], [2.51, 3.51, 35.72], [5.05, 4.43, 35.72], [6.35, 3.51, 33.57], [6.33, 0.81, 33.57], [2.52, 3.54, 31.39], [5.06, 4.43, 31.41], [6.38, 3.53, 29.26], [6.29, 0.82, 29.31], [2.66, 3.5, 27.16], [5.25, 4.32, 27.03], [5.44, 6.86, 48.11], [0.06, 7.95, 48.89], [1.2, 7.15, 46.6], [1.18, 4.45, 46.49], [5.08, 7.13, 44.35], [7.63, 8.04, 44.37], [1.23, 7.13, 42.2], [1.21, 4.43, 42.2], [5.07, 7.13, 40.04], [7.61, 8.05, 40.04], [1.23, 7.13, 37.88], [1.21, 4.43, 37.88], [5.07, 7.13, 35.72], [7.61, 8.05, 35.72], [1.23, 7.13, 33.57], [1.21, 4.43, 33.57], [5.05, 7.14, 31.39], [7.61, 8.03, 31.39], [1.18, 7.16, 29.17], [1.23, 4.46, 29.21], [5.16, 7.02, 27.2], [7.66, 7.96, 26.89]], "largest_force_eV_per_A": 0.061}, "notes_on_the_results": {"warnings": ["The joined cell has rearranged, moving an atom of F in CaF₂ by 1.9 Å, and another search could end elsewhere.", "The crystals have begun to react or mix, and the values include that. These atoms have lost at least half of their shortest bonds to their own crystal, and are bonded to the other: 1 F of CaF₂ (from Ca to Al)."]}, "run_times": ["structure search with the learned potential PET-MAD and D3 (186 atoms): 395 s on 16 vCPUs (AMD EPYC).", "r²SCAN+rVV10 potentials and edges of a bulk crystal in our DFT code, 2 runs (2 to 3 atoms): 8 to 9 s each on 16 vCPUs (AMD EPYC, Intel Xeon).", "HSE06 band edges of a bulk crystal in our DFT code, 2 runs (2 to 3 atoms): 5 to 15 s each on 16 vCPUs (AMD EPYC, Intel Xeon).", "r²SCAN+rVV10 relaxation of a slab in our DFT code, 3 runs (66 to 186 atoms): 31 to 861 s each on 16 vCPUs (AMD EPYC).", "r²SCAN+rVV10 single point of a slab in our DFT code, 3 runs (66 to 186 atoms): 54 to 268 s each on 16 vCPUs (AMD EPYC, Intel Xeon)."]}